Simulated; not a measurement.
{"formula": "ZrSnTe3", "space_group": "Pnma", "property": "band gap", "method": {"name": "HSE06, without phonons or spin–orbit coupling, but for the values that name the coupling", "program": "dft", "known_error": "In our tests on 27 semiconductors to which it gave under 1 eV, HSE06 missed the measured gap by 0.2 eV on average."}, "notes": ["HSE06's band edges were sought on its k-mesh, at points where the ground state's bands lie at or near their edges, and where its own levels pointed to a narrower gap. So a place that symmetry doesn't fix is usually taken from those bands, and is only rough.", "The change that spin–orbit coupling makes to the gap is from HSE06 made self-consistent with it.", "In our tests on 16 gaps under 4 eV, HSE06 with the coupling was 0.2 eV narrower than measured on average, and it can be 1 eV narrower in an ionic crystal.", "Coordinates of k are in the reciprocal axes of the conventional cell.", "The remaining notes are on the crystal's structure and ground state.", "The ground state's band edges weren't searched for again with spin–orbit coupling, so its gap with that may be too wide. The ground state's two gaps alone don't show whether spin–orbit coupling has inverted the bands."], "structure": {"cell": {"a": 10.41, "b": 4.1, "c": 15.469}, "sites": [["Zr", "4c", 0.1569, 0.25, 0.0465], ["Sn", "4c", 0.0573, 0.25, 0.6588], ["Te", "4c", 0.0151, 0.25, 0.8857], ["Te", "4c", 0.1693, 0.25, 0.4808], ["Te", "4c", 0.2647, 0.25, 0.2197]], "relaxed_in": "r²SCAN+rVV10", "starting_structure": "a guess, made by putting other elements into a known structure and scaling its cell"}, "values": {"band_gap_eV": 0.62, "gap_type": "indirect, but nearly direct", "valence_top_at": "near k = (0.22, 0, 0.31)", "conduction_bottom_at": "zone-boundary point k = (0.5, 0, 0)", "least_direct_gap_eV": 0.63, "least_direct_gap_at": "near k = (0.25, 0, 0.33)", "band_gap_with_spin_orbit_eV": 0.42, "gap_type_with_spin_orbit": "indirect", "least_direct_gap_with_spin_orbit_eV": 0.45}, "ground_state": {"method": "r²SCAN+rVV10", "program": "dft", "energy_above_hull_meV_per_atom": 22, "band_gap_eV": 0.37, "band_gap_with_spin_orbit_eV": 0.21, "magnetic_order": "none"}, "notes_on_the_results": {"notes": ["At their nearest, the two edges' k-points lie 0.21 Å⁻¹ apart."]}, "run_times": {"this_property": ["HSE06 single point with band energies, 2 runs (20 atoms, 24 k-points, bands at 8 k-points): 64 to 89 s each on 32 vCPUs (Intel Xeon).", "HSE06 single point with band energies (20 atoms, 6 k-points, bands at 9 k-points): 48 s on 16 vCPUs (Intel Xeon).", "HSE06+SOC single point with band energies, 2 runs (20 atoms, 24 k-points): 8.6 min (bands at 2 k-points) and 12 min (bands at 5 k-points) on 32 vCPUs (Intel Xeon).", "Together these used 12 vCPU-hours."]}}